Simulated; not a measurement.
{"material": "P6₃/mmc InSe(0001) on C2/c CaAl₄O₇(100)", "family": "junctions of semiconductors and insulators", "design": {"substrate": "CaAl4O7", "film": "InSe", "fit": 1}, "method": "One abrupt interface between two stoichiometric slabs in vacuum, at 0 K, with the film strained to the substrate. Indices are on the axes of each space group's standard setting. Each crystal was relaxed beforehand in r²SCAN+rVV10 in VASP. The learned potential PET-MAD ranked its faces and endings, and with D3 chose the arrangement, and but for magnetic metals and some other magnets set the film's thinning and inner displacements and each slab's far face, which DFT holds as they are. r²SCAN+rVV10 in our DFT code (PAW, 480 eV, dipole correction) relaxed up to 6 Å on each side of the interface, and the same atoms of each slab alone, for up to three pairs of endings. The values are those of the pair with the highest work of separation less the cost of its two cuts, which is the potential's less what the bare slabs gain in DFT. Band edges are those of the unstrained bulk crystals in HSE06, plus any spin–orbit shift from r²SCAN in VASP, lined up by the atoms' potentials in each slab's middle, and followed to the interface along any field there.", "check_against_measurements": {"summary": "The valence offsets were compared with published measurements on 103 pairs, whatever face was measured, and the conduction offsets on 40, many of them derived from measured gaps. They were 0.91 and 0.93 eV off (root mean square). Half of the valence offsets were within 0.38 eV, but 19 missed by over 1 eV, and the worst by 3.9 eV. Sorted afterwards, those with a face that is said to be made neutral by a partly filled plane, or with a warning of a field, did no better than predicting no change, and those with a gap of over 6 eV were about 1.2 eV off. The work and the dipole are unchecked. About a fifth of the library was added after this comparison: most of its magnets, ordered alloys and semimetals, every crystal of over 24 atoms, and those with Pr, Nd or a noble gas.", "properties": {"valence offset": {"bar": "missed, with a mean error in a change of 0.92 eV, against a bar of 0.35 and 1.76 for predicting no change", "least_change_taken_as_resolved": "0.95 eV"}, "conduction offset": {"bar": "missed, with a mean error in a change of 0.70 eV, against a bar of 0.35 and 1.42 for predicting no change", "least_change_taken_as_resolved": "0.95 eV"}}}, "warnings": ["Nothing tests how far the two crystals would react in time, or whether this interface could be grown. Other faces, endings or oxygen contents can give very different values."], "caution": "Some of these results are doubtful; see the notes after them.", "substrate": {"formula": "CaAl4O7", "space_group": "C2/c", "lattice_lengths_A": [12.825, 8.862, 5.441], "face": "(100)", "cells_in_the_ending": 1, "outer_planes_before_relaxing": "CaO, Al₂O₄ at 1.4 Å, Al₂ at 2.0 Å, O₂ at 2.4 Å (the cut goes through a plane of Ca₂O₂, and leaves it partly filled, with CaO)", "on_the_relaxed_bare_face": "each element's outermost atom lies at a depth of 0.0 Å for O, 0.4 Å for Ca and 1.1 Å for Al", "hse06_gap_eV": 5.88, "r2scan_rvv10_gap_without_spin_orbit_coupling_eV": 4.73, "spin_orbit_coupling_included": false, "bare_ionisation_energy_eV": 6.98, "bare_electron_affinity_eV": 1.11}, "film": {"formula": "InSe", "space_group": "P6_3/mmc", "lattice_lengths_A": [4.026, 4.026, 16.911], "face": "(0001)", "cells_in_the_ending": 1, "outer_planes_before_relaxing": "Se, In at 1.3 Å", "on_the_relaxed_bare_face": "each element's outermost atom lies at a depth of 0.0 Å for Se and 1.3 Å for In", "note": "The lattice lengths are the unstrained crystal's, and the bare levels the strained film's.", "hse06_gap_eV": 1.12, "r2scan_rvv10_gap_without_spin_orbit_coupling_eV": 0.81, "spin_orbit_coupling_included": true, "bare_ionisation_energy_eV": 5.68, "bare_electron_affinity_eV": 4.56}, "fit": "7 cells of InSe(0001) on 2 of CaAl₄O₇(100), with [1-540] along [01-1], in 96.4 Å² and 228 atoms; the film is strained by +2.2% and −3.9% in the plane and +0.6% along its normal", "values": {"valence_offset_eV": 1.4, "conduction_offset_eV": -3.35, "work_of_separation_J_per_m2": 0.31, "shortest_distance_across_A": 2.91, "interface_dipole_eV": 0.1, "alignment": "straddling (type I), with the lower conduction edge in InSe and the higher valence edge in InSe"}, "standard_errors": {}, "definitions": {"valence_offset_eV": "The film's valence edge less the substrate's.", "conduction_offset_eV": "The film's conduction edge less the substrate's.", "work_of_separation_J_per_m2": "The energy to part the interface into two relaxed slabs, with the film still strained.", "shortest_distance_across_A": "The shortest distance between an atom of the substrate and one of the film.", "interface_dipole_eV": "How far joining raises the film's levels against the substrate's, from where a common vacuum level puts them."}, "search": ["the learned potential PET-MAD, with D3's dispersion, relaxed 32 placings, and has a work of separation of 0.36 J/m² for this one", "CaAl₄O₇ ends, before relaxing and in one cell of its face, in CaO, Al₂O₄ at 1.4 Å, Al₂ at 2.0 Å, O₂ at 2.4 Å (the cut goes through a plane of Ca₂O₂, and leaves it partly filled, with CaO)", "InSe ends, before relaxing and in one cell of its face, in Se, In at 1.3 Å"], "other_endings": [], "bonding": "shortest distance across 2.91 Å (Se–O, the film's atom first); contacts within 1.17 times their covalent radii and 0.7 Å of both atoms' shortest: Se–Ca 3.1 per nm² at 3.01–3.44 Å", "structure": {"cell_A": [[5.441, 8.862, 0.0], [-5.441, 8.862, 0.0], [0.0, 0.0, 56.0]], "symbols": "Ca O O O O O Al Al Al Al O O O O Al Al Al Al O O O O Ca Ca O O O O O O Al Al Al Al O O O O Al Al Al Al O O O O Ca Ca O O O O O O Al Al Al Al O O O O Al Al Al Al O O O O Ca O Ca O O O O O Al Al Al Al O O O O Al Al Al Al O O O O Ca Ca O O O O O O Al Al Al Al O O O O Al Al Al Al O O O O Ca Ca O O O O O O Al Al Al Al O O O O Al Al Al Al O O O O Ca O Se In In Se Se In In Se Se In In Se Se In In Se Se In In Se Se In In Se Se In In Se Se In In Se Se In In Se Se In In Se Se In In Se Se In In Se Se In In Se Se In In Se Se In In Se Se In In Se Se In In Se Se In In Se Se In In Se Se In In Se Se In In Se", "substrate_atoms": 144, "positions_from_the_learned_potential_A": [[-1.38, 15.4, 7.26], [3.19, 8.64, 6.84], [0.12, 13.93, 7.89], [-2.44, 13.34, 7.66], [2.23, 6.87, 8.53], [-0.46, 11.12, 7.73], [1.89, 8.49, 8.1], [-1.22, 9.63, 7.91], [1.7, 5.21, 8.52], [-0.99, 12.62, 8.31], [0.09, 8.49, 8.56], [-2.66, 9.74, 9.0], [1.53, 4.71, 10.21], [-1.19, 12.73, 10.15], [0.11, 8.08, 10.45], [-2.61, 9.66, 10.74], [-0.04, 13.76, 11.06], [-2.7, 12.71, 11.13], [-0.55, 15.41, 10.95], [-3.18, 11.1, 11.45], [1.69, 8.39, 11.14], [-0.98, 9.25, 11.17], [0.4, 1.71, 12.59], [3.12, 7.16, 12.59], [0.4, 4.14, 12.59], [-2.32, 13.58, 12.59], [-3.62, 9.33, 14.0], [4.54, 8.4, 14.0], [-1.33, 11.13, 14.05], [1.4, 6.6, 14.05], [-1.84, 12.77, 14.06], [0.88, 4.95, 14.06], [-2.01, 9.63, 14.59], [0.72, 8.1, 14.59], [2.04, 3.93, 14.96], [-0.68, 13.8, 14.96], [-2.11, 9.37, 16.36], [0.61, 8.36, 16.36], [1.93, 3.66, 16.72], [-0.79, 14.06, 16.72], [-3.68, 9.38, 17.25], [4.48, 8.34, 17.25], [1.25, 2.17, 17.27], [3.97, 6.69, 17.27], [-1.9, 12.83, 17.32], [0.82, 4.9, 17.32], [2.24, 6.14, 18.73], [-0.48, 11.59, 18.73], [2.24, 8.57, 18.73], [-0.48, 9.15, 18.73], [-1.77, 13.78, 20.19], [0.9, 4.04, 20.12], [0.47, 6.74, 20.32], [-2.33, 11.06, 19.87], [-0.03, 8.4, 20.26], [-2.81, 9.45, 20.19], [-0.18, 14.08, 20.87], [-2.91, 12.5, 20.57], [3.84, 8.59, 21.13], [-4.32, 9.44, 21.17], [-0.19, 13.66, 22.75], [-2.88, 12.44, 22.31], [3.67, 8.1, 22.83], [-4.49, 9.53, 23.01], [-1.99, 13.68, 23.22], [1.12, 3.67, 23.38], [3.11, 6.46, 22.87], [0.42, 2.16, 23.64], [-0.17, 17.1, 23.43], [-3.03, 8.83, 23.65], [1.36, 6.82, 24.29], [2.14, 4.63, 24.48], [-1.38, 6.54, 7.26], [-2.25, 8.64, 6.84], [0.12, 5.06, 7.89], [-2.44, 4.48, 7.66], [-3.21, 6.87, 8.53], [-0.46, 2.26, 7.73], [-3.56, 8.49, 8.1], [4.22, 9.63, 7.91], [1.7, 14.07, 8.52], [-0.99, 3.76, 8.31], [0.09, 17.35, 8.56], [2.78, 9.74, 9.0], [1.53, 13.57, 10.21], [-1.19, 3.86, 10.15], [0.11, 16.94, 10.45], [2.83, 9.66, 10.74], [-0.04, 4.89, 11.06], [2.74, 12.71, 11.13], [-0.55, 6.55, 10.95], [2.26, 11.1, 11.45], [-3.75, 8.39, 11.14], [4.46, 9.25, 11.17], [0.4, 10.57, 12.59], [-2.32, 7.16, 12.59], [0.4, 13.0, 12.59], [-2.32, 4.72, 12.59], [1.82, 9.33, 14.0], [-0.9, 8.4, 14.0], [-1.33, 2.26, 14.05], [-4.05, 6.6, 14.05], [-1.84, 3.91, 14.06], [0.88, 13.82, 14.06], [3.44, 9.63, 14.59], [-4.73, 8.1, 14.59], [2.04, 12.79, 14.96], [-0.68, 4.94, 14.96], [3.33, 9.37, 16.36], [-4.83, 8.36, 16.36], [1.93, 12.53, 16.72], [-0.79, 5.2, 16.72], [1.76, 9.38, 17.25], [-0.96, 8.34, 17.25], [1.25, 11.03, 17.27], [-1.47, 6.69, 17.27], [-1.9, 3.96, 17.32], [0.82, 13.76, 17.32], [-3.2, 6.14, 18.73], [-0.48, 2.73, 18.73], [-3.2, 8.57, 18.73], [4.96, 9.15, 18.73], [-1.76, 4.89, 20.16], [0.89, 12.91, 20.13], [0.47, 15.61, 20.37], [3.1, 11.05, 19.85], [-0.04, 17.27, 20.27], [2.63, 9.44, 20.19], [-0.18, 5.22, 20.85], [2.52, 12.49, 20.56], [-1.59, 8.59, 21.11], [1.13, 9.42, 21.17], [-0.2, 4.76, 22.7], [2.56, 12.4, 22.29], [-1.75, 8.05, 22.79], [0.93, 9.51, 23.0], [-1.97, 4.8, 23.17], [1.13, 12.51, 23.38], [-2.32, 6.42, 22.75], [0.38, 11.02, 23.6], [-0.15, 8.17, 23.39], [2.4, 8.88, 23.7], [-4.13, 6.75, 24.07], [2.19, 13.49, 24.44], [-3.56, 7.28, 49.16], [-1.27, 6.89, 47.87], [-1.27, 6.89, 45.08], [-3.55, 7.28, 43.8], [-1.28, 6.9, 40.65], [-3.57, 7.29, 39.37], [-3.57, 7.29, 36.57], [-1.28, 6.9, 35.29], [-3.55, 7.29, 32.15], [-1.26, 6.89, 30.89], [-1.17, 6.87, 28.11], [-3.53, 7.3, 26.95], [4.22, 9.81, 49.16], [-4.38, 9.42, 47.87], [-4.37, 9.42, 45.08], [4.22, 9.81, 43.8], [-4.39, 9.43, 40.65], [4.21, 9.82, 39.37], [4.2, 9.82, 36.57], [-4.39, 9.43, 35.29], [4.22, 9.82, 32.15], [-4.38, 9.44, 30.86], [-4.41, 9.53, 28.06], [4.23, 9.86, 26.7], [-2.78, 11.08, 49.16], [-0.49, 10.68, 47.87], [-0.49, 10.69, 45.08], [-2.78, 11.08, 43.8], [-0.5, 10.69, 40.65], [-2.79, 11.09, 39.37], [-2.79, 11.09, 36.57], [-0.5, 10.7, 35.29], [-2.77, 11.09, 32.15], [-0.49, 10.69, 30.87], [-0.55, 10.69, 28.1], [-2.76, 11.07, 26.72], [-0.45, 4.75, 49.16], [1.84, 4.35, 47.87], [1.84, 4.36, 45.08], [-0.45, 4.75, 43.8], [1.83, 4.36, 40.65], [-0.46, 4.76, 39.37], [-0.46, 4.76, 36.57], [1.83, 4.37, 35.29], [-0.44, 4.76, 32.15], [1.85, 4.36, 30.83], [1.89, 4.35, 27.99], [-0.43, 4.77, 26.72], [3.44, 6.01, 49.16], [0.29, 14.48, 47.87], [0.29, 14.48, 45.08], [3.44, 6.01, 43.8], [0.28, 14.49, 40.65], [3.43, 6.02, 39.37], [3.42, 6.03, 36.57], [0.27, 14.5, 35.29], [3.44, 6.02, 32.15], [0.28, 14.49, 30.91], [0.31, 14.45, 28.16], [3.52, 6.1, 26.83], [0.33, 8.54, 49.16], [2.62, 8.15, 47.87], [2.62, 8.15, 45.08], [0.33, 8.55, 43.8], [2.61, 8.16, 40.65], [0.32, 8.55, 39.37], [0.32, 8.56, 36.57], [2.6, 8.17, 35.29], [0.34, 8.55, 32.15], [2.63, 8.17, 30.88], [2.7, 8.25, 28.1], [0.38, 8.55, 26.83], [1.11, 12.34, 49.16], [3.4, 11.95, 47.87], [3.4, 11.95, 45.08], [1.11, 12.34, 43.8], [3.38, 11.96, 40.65], [1.1, 12.35, 39.37], [1.09, 12.36, 36.57], [3.38, 11.96, 35.29], [1.11, 12.35, 32.15], [3.41, 11.96, 30.84], [3.39, 11.96, 28.02], [1.05, 12.33, 26.85]], "relaxed_positions_A": [[-1.38, 15.4, 7.26], [3.19, 8.64, 6.84], [0.12, 13.93, 7.89], [-2.44, 13.34, 7.66], [2.23, 6.87, 8.53], [-0.46, 11.12, 7.73], [1.89, 8.49, 8.1], [-1.22, 9.63, 7.91], [1.7, 5.21, 8.52], [-0.99, 12.62, 8.31], [0.09, 8.49, 8.56], [-2.66, 9.74, 9.0], [1.53, 4.71, 10.21], [-1.19, 12.73, 10.15], [0.11, 8.08, 10.45], [-2.61, 9.66, 10.74], [-0.04, 13.76, 11.06], [-2.7, 12.71, 11.13], [-0.55, 15.41, 10.95], [-3.18, 11.1, 11.45], [1.69, 8.39, 11.14], [-0.98, 9.25, 11.17], [0.4, 1.71, 12.59], [3.12, 7.16, 12.59], [0.4, 4.14, 12.59], [-2.32, 13.58, 12.59], [-3.62, 9.33, 14.0], [4.54, 8.4, 14.0], [-1.33, 11.13, 14.05], [1.4, 6.6, 14.05], [-1.84, 12.77, 14.06], [0.88, 4.95, 14.06], [-2.01, 9.63, 14.59], [0.72, 8.1, 14.59], [2.04, 3.93, 14.96], [-0.68, 13.8, 14.96], [-2.11, 9.37, 16.36], [0.61, 8.36, 16.36], [1.93, 3.66, 16.72], [-0.79, 14.06, 16.72], [-3.68, 9.38, 17.25], [4.48, 8.34, 17.25], [1.25, 2.17, 17.27], [3.97, 6.69, 17.27], [-1.9, 12.83, 17.32], [0.82, 4.9, 17.32], [2.24, 6.14, 18.73], [-0.48, 11.59, 18.73], [2.24, 8.57, 18.73], [-0.48, 9.15, 18.73], [-1.77, 13.79, 20.2], [0.9, 4.04, 20.13], [0.47, 6.74, 20.33], [-2.32, 11.06, 19.89], [-0.03, 8.4, 20.25], [-2.8, 9.44, 20.19], [-0.18, 14.09, 20.86], [-2.91, 12.5, 20.58], [3.85, 8.58, 21.13], [-4.32, 9.44, 21.17], [-0.2, 13.65, 22.74], [-2.89, 12.44, 22.32], [3.67, 8.1, 22.83], [-4.49, 9.53, 23.01], [-1.99, 13.68, 23.22], [1.11, 3.67, 23.39], [3.12, 6.46, 22.87], [0.42, 2.16, 23.66], [-0.18, 17.11, 23.44], [-3.04, 8.83, 23.65], [1.36, 6.82, 24.26], [2.14, 4.63, 24.48], [-1.38, 6.54, 7.26], [-2.25, 8.64, 6.84], [0.12, 5.06, 7.89], [-2.44, 4.48, 7.66], [-3.21, 6.87, 8.53], [-0.46, 2.26, 7.73], [-3.56, 8.49, 8.1], [4.22, 9.63, 7.91], [1.7, 14.07, 8.52], [-0.99, 3.76, 8.31], [0.09, 17.35, 8.56], [2.78, 9.74, 9.0], [1.53, 13.57, 10.21], [-1.19, 3.86, 10.15], [0.11, 16.94, 10.45], [2.83, 9.66, 10.74], [-0.04, 4.89, 11.06], [2.74, 12.71, 11.13], [-0.55, 6.55, 10.95], [2.26, 11.1, 11.45], [-3.75, 8.39, 11.14], [4.46, 9.25, 11.17], [0.4, 10.57, 12.59], [-2.32, 7.16, 12.59], [0.4, 13.0, 12.59], [-2.32, 4.72, 12.59], [1.82, 9.33, 14.0], [-0.9, 8.4, 14.0], [-1.33, 2.26, 14.05], [-4.05, 6.6, 14.05], [-1.84, 3.91, 14.06], [0.88, 13.82, 14.06], [3.44, 9.63, 14.59], [-4.73, 8.1, 14.59], [2.04, 12.79, 14.96], [-0.68, 4.94, 14.96], [3.33, 9.37, 16.36], [-4.83, 8.36, 16.36], [1.93, 12.53, 16.72], [-0.79, 5.2, 16.72], [1.76, 9.38, 17.25], [-0.96, 8.34, 17.25], [1.25, 11.03, 17.27], [-1.47, 6.69, 17.27], [-1.9, 3.96, 17.32], [0.82, 13.76, 17.32], [-3.2, 6.14, 18.73], [-0.48, 2.73, 18.73], [-3.2, 8.57, 18.73], [4.96, 9.15, 18.73], [-1.77, 4.9, 20.17], [0.89, 12.9, 20.14], [0.47, 15.61, 20.37], [3.11, 11.05, 19.87], [-0.04, 17.27, 20.26], [2.64, 9.44, 20.19], [-0.18, 5.22, 20.85], [2.53, 12.49, 20.56], [-1.59, 8.58, 21.11], [1.13, 9.42, 21.17], [-0.2, 4.76, 22.7], [2.56, 12.41, 22.3], [-1.75, 8.06, 22.8], [0.93, 9.52, 23.0], [-1.97, 4.8, 23.18], [1.13, 12.51, 23.38], [-2.31, 6.42, 22.77], [0.39, 11.02, 23.62], [-0.15, 8.19, 23.41], [2.39, 8.87, 23.7], [-4.13, 6.76, 24.06], [2.18, 13.5, 24.45], [-3.55, 7.28, 49.16], [-1.27, 6.89, 47.87], [-1.26, 6.89, 45.08], [-3.55, 7.28, 43.79], [-1.28, 6.9, 40.65], [-3.56, 7.29, 39.37], [-3.57, 7.3, 36.57], [-1.28, 6.9, 35.29], [-3.55, 7.29, 32.15], [-1.26, 6.89, 30.89], [-1.17, 6.87, 28.12], [-3.53, 7.3, 26.96], [4.22, 9.81, 49.16], [-4.37, 9.42, 47.87], [-4.37, 9.42, 45.08], [4.22, 9.82, 43.79], [-4.39, 9.43, 40.65], [4.21, 9.82, 39.37], [4.2, 9.83, 36.57], [-4.39, 9.44, 35.29], [4.22, 9.82, 32.15], [-4.37, 9.44, 30.85], [-4.41, 9.53, 28.06], [4.23, 9.86, 26.69], [-2.78, 11.08, 49.16], [-0.49, 10.69, 47.87], [-0.49, 10.69, 45.08], [-2.77, 11.08, 43.79], [-0.5, 10.7, 40.65], [-2.79, 11.09, 39.37], [-2.79, 11.09, 36.57], [-0.5, 10.7, 35.29], [-2.77, 11.09, 32.15], [-0.49, 10.69, 30.87], [-0.56, 10.69, 28.1], [-2.76, 11.06, 26.7], [-0.45, 4.75, 49.16], [1.84, 4.36, 47.87], [1.85, 4.36, 45.08], [-0.44, 4.75, 43.79], [1.83, 4.37, 40.65], [-0.46, 4.76, 39.37], [-0.46, 4.76, 36.57], [1.83, 4.37, 35.29], [-0.44, 4.76, 32.15], [1.85, 4.36, 30.81], [1.88, 4.35, 27.97], [-0.44, 4.77, 26.73], [3.44, 6.02, 49.16], [0.29, 14.48, 47.87], [0.29, 14.49, 45.08], [3.44, 6.02, 43.79], [0.28, 14.5, 40.65], [3.43, 6.03, 39.37], [3.43, 6.03, 36.57], [0.28, 14.5, 35.29], [3.45, 6.03, 32.15], [0.29, 14.5, 30.91], [0.32, 14.45, 28.17], [3.52, 6.09, 26.84], [0.33, 8.55, 49.16], [2.62, 8.15, 47.87], [2.62, 8.16, 45.08], [0.33, 8.55, 43.79], [2.61, 8.17, 40.65], [0.32, 8.56, 39.37], [0.32, 8.56, 36.57], [2.61, 8.17, 35.29], [0.34, 8.56, 32.15], [2.63, 8.17, 30.88], [2.7, 8.25, 28.11], [0.38, 8.55, 26.84], [1.11, 12.35, 49.16], [3.4, 11.95, 47.87], [3.4, 11.96, 45.08], [1.11, 12.35, 43.79], [3.39, 11.96, 40.65], [1.1, 12.36, 39.37], [1.1, 12.36, 36.57], [3.38, 11.97, 35.29], [1.12, 12.36, 32.15], [3.41, 11.97, 30.84], [3.38, 11.96, 28.02], [1.04, 12.32, 26.85]], "largest_force_eV_per_A": 0.057}, "notes_on_the_results": {"warnings": ["CaAl₄O₇'s bare levels, and so the dipole, are those of its partly filled plane, and may be far from a real surface's. So may the line-up, where the crystals hardly bond."]}, "run_times": ["structure search with the learned potential PET-MAD and D3 (228 atoms): 661 s on 16 vCPUs (AMD EPYC).", "r²SCAN+rVV10 potentials and edges of a bulk crystal in our DFT code, 2 runs (8 to 24 atoms): 5 to 8 s each on 16 vCPUs (AMD EPYC, Intel Xeon).", "HSE06 band edges of a bulk crystal in our DFT code, 2 runs (8 to 24 atoms): 12 to 14 s each on 16 vCPUs (AMD EPYC, Intel Xeon).", "r²SCAN+rVV10 relaxation of a slab in our DFT code, 3 runs (84 to 228 atoms): 32 to 467 s each on 16 vCPUs (AMD EPYC, Intel Xeon).", "r²SCAN+rVV10 single point of a slab in our DFT code, 3 runs (84 to 228 atoms): 21 to 197 s each on 16 vCPUs (AMD EPYC)."]}